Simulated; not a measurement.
{"formula": "BaLa2Ni9", "space_group": "R-3m", "property": "Bader charges", "method": {"name": "r²SCAN, with Bader's analysis of the density", "program": "our DFT code", "known_error": "In our tests on over 100 crystals, our DFT code's and VASP's mean charges of an element differed by 0.01 e in the median, and by about 0.3 e at most, in perchlorates, where our DFT code's match a calculation with all the electrons."}, "notes": ["Sites are numbered by element in the order of the structure's list, and are given only where an element's atoms differ by 0.05 e or more.", "A Bader charge is not an oxidation state: in a salt it's usually smaller, and in an alloy it also counts how the atoms share the space.", "Our own script averages the atoms' charges, and gives any maximum of the density on a bond between two like atoms of a non-metal or metalloid to those atoms.", "Electrons between the atoms, as in an electride, count as an atom's unless the density has a maximum there."], "caution": "The crystal's structure or ground state is in some doubt; see the notes after the results.", "structure": {"cell": {"a": 5.104, "c": 24.54}, "sites": [["Ba", "3a", 0, 0, 0], ["La", "6c", 0, 0, 0.1371], ["Ni", "3b", 0, 0, 0.5], ["Ni", "6c", 0, 0, 0.3317], ["Ni", "18h", 0.1674, 0.8326, 0.2521]], "relaxed_in": "r²SCAN", "starting_structure": "a guess, made by putting other elements into a known structure and scaling its cell"}, "values": {"mean_charges_e": {"Ba": 1.04, "La": 1.2, "Ni": -0.38}, "charges_of_unlike_sites_e": {"Ni1": -0.51, "Ni2": -0.2, "Ni3": -0.42}, "mean_basin_volumes_Å3": {"Ba": 20.6, "La": 19.6, "Ni": 13.9}}, "ground_state": {"method": "r²SCAN", "program": "our DFT code", "energy_above_hull_meV_per_atom": 121, "magnetic_order": "ferromagnetic", "kind_of_order_is_decided_in_this_method": false}, "notes_on_the_results": {"notes": ["The remaining notes are on the crystal's structure and ground state.", "The magnetic order is undecided, since the lowest states are too close to rank with confidence. DFT often gives a metal weak moments that the real one lacks, so this one's may not be real."]}, "run_times": {"this_property": ["Our DFT code, r²SCAN single point with Bader charges (12 atoms, 512 k-points, spin-polarised): 47 s on 16 vCPUs (AMD EPYC)."]}}